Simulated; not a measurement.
{"property": "energy of slip along a plane", "host": "InSb", "host_structure": "zinc-blende", "slip": "slip by 1/6[1 1 -2] on (1 1 1), in the glide set", "condition": "+3% of normal strain", "series": ["The slip by 1/6[1 1 -2] on (1 1 1), in the glide set in zinc-blende InSb, by normal strain"], "definition": "It's the generalised stacking-fault energy: the excess over the perfect crystal, for each unit of area, as the crystal above a plane slips on that below. Its highest value is the unstable fault energy, and isn't a dislocation's Peierls barrier. On the straight path the atoms and the cell relax only along the normal. No atom relaxes along the vector, and the plane keeps its smallest cell, so a lower route may exist. The strain lies along the normal, with the plane's lattice held. Every functional's energy is at r²SCAN's constant normal stress, and counts the work done against that, which is most of the strain's effect, so their agreement on it says little.", "method": "r²SCAN, with plane waves and PAW, in a leaning periodic cell of 12 atoms with no vacuum, and one slip plane in its 23 Å. The learned potential PET-MAD mapped 99 shifts, up to 0.9 Å to either side of the straight path, in the unstrained neutral crystal. It found no route over 4% lower, and r²SCAN's top fell by under 2% when it was shaken and freed sideways. The plane waves faded out smoothly about a cutoff of 360 eV, with Gaussian smearing of 0.05 eV, and energies are taken to zero width. It was relaxed on 6×6×1 k-points, and its energy is on 10×10×1. The DFT code's search for lower electronic states ran on each final structure, and included magnetic ones. HSE06, PBEsol and LDA repeated the highest points and the end as single points on r²SCAN's structures, at 300, 300 and 300 eV. The structures were scaled by 0.995 for PBEsol and 0.984 for LDA, which brings the pure host to that functional's own volume. HSE06 took the coarser mesh, and its energies add r²SCAN's change from that to the finer one. There is no spin–orbit coupling, and no vibration or temperature. Neighbours are listed out to 3.46 Å, or to 1.22 times the nearest one's distance if that is more.", "known_errors": "The energy of slip hasn't been checked against measurements. Cells half as long again moved six curves' tops by 0.3% on average. A search on a wider grid, with about four times the points, found no lower unbroken path for any of 20 curves drawn at random. The effect of strain or of carriers hasn't been checked against measurements.", "doubts": ["Some of these results are doubtful; see the notes after them."], "geometry_r2SCAN": {"vector_in_the_printed_cells_ang": [2.318, 1.338, 0.0], "its_length_ang": 2.676, "gap_between_the_atomic_planes_ang": 1.007}, "straight_path": {"highest_energy_mJ_per_m2": {"r2SCAN": 819, "HSE06": 845, "PBEsol": 783, "LDA": 838}, "its_share_of_the_vector": 0.5, "steepest_slope_r2SCAN_GPa": 10.25, "curve_r2SCAN": {"share_of_the_vector": [0.1, 0.2, 0.3, 0.4, 0.5, 0.6, 0.7, 0.8, 0.9, 1.0], "energy_mJ_per_m2": [139, 405, 637, 772, 819, 785, 655, 427, 165], "restoring_stress_GPa": [8.93, 9.9, 6.92, 3.38, 0.25, -2.99, -6.76, -9.74, -8.81, 0.0], "expansion_along_the_normal_ang": [0.04, 0.15, 0.28, 0.37, 0.42, 0.35, 0.26, 0.16, 0.06, 0.0], "gap_on_the_mesh_eV": [0.52, 0.14, 0.01, 0.0, 0.0, 0.0, 0.05, 0.15, 0.49, 0.79], "shortest_distance_across_the_plane_ang": ["Sb–In 2.77", "Sb–In 2.73", "Sb–In 2.72", "Sb–In 2.73", "Sb–In 2.73", "Sb–In 2.72", "Sb–In 2.72", "Sb–In 2.73", "Sb–In 2.77", "Sb–In 2.86"]}, "at_the_highest_point_r2SCAN": {"on_the_coarser_mesh_mJ_per_m2": 819, "nearest_inequivalent_atoms": [{"element": "Sb", "height_ang": -4.6, "neighbours_ang": "3 In at 2.858, 1 In at 2.898", "bader_charge_e": -0.52}, {"element": "In", "height_ang": -3.6, "neighbours_ang": "3 Sb at 2.858, 1 Sb at 2.877", "bader_charge_e": 0.56}, {"element": "Sb", "height_ang": -0.72, "neighbours_ang": "2 In at 2.732, 1 In at 2.877", "bader_charge_e": -0.56}, {"element": "In", "height_ang": 0.72, "neighbours_ang": "2 Sb at 2.732, 1 Sb at 2.866", "bader_charge_e": 0.51}, {"element": "Sb", "height_ang": 3.59, "neighbours_ang": "4 In at 2.864", "bader_charge_e": -0.53}, {"element": "In", "height_ang": 4.61, "neighbours_ang": "3 Sb at 2.863, 1 Sb at 2.886", "bader_charge_e": 0.54}], "cell_ang": [[4.635, 0.0, 0.0], [2.318, 4.014, 0.0], [1.159, 0.669, 23.806]], "atoms_ang": ["In 2.318 1.338 0.364", "Sb 2.318 1.338 3.256", "In 4.635 2.676 4.265", "Sb 4.635 2.676 7.163", "In 6.953 4.014 8.166", "Sb 6.953 4.014 11.043", "In 3.476 2.007 12.489", "Sb 3.476 2.007 15.356", "In 5.794 3.345 16.374", "Sb 5.794 3.345 19.259", "In 1.159 0.669 20.272", "Sb 1.159 0.669 23.160"]}}, "perfect_crystal_r2SCAN": {"space_group": "F-43m (216)", "unstrained_cell_to_which_the_indices_refer": {"a_ang": 6.555, "b_ang": 6.555, "c_ang": 6.555, "alpha": 90.0, "beta": 90.0, "gamma": 90.0}, "bulk_modulus_at_fixed_shape_and_sites_GPa": 43, "unstrained_gap_eV": 0.03, "stress_xx_yy_zz_GPa_tension_positive": [0.6, 0.6, 2.3], "atoms": [{"element": "In", "neighbours_ang": "3 Sb at 2.859, 1 Sb at 2.891", "bader_charge_e": 0.54}, {"element": "Sb", "neighbours_ang": "3 In at 2.859, 1 In at 2.891", "bader_charge_e": -0.54}]}, "notes_on_the_results": {"doubts": ["In HSE06 the DFT code warned of gap_may_close. That is a numerical caution on a cell with little or no gap, and not a finding."]}, "run_times": ["r²SCAN relaxation of the perfect crystal, in the DFT code (2 atoms): 9 s on 8 vCPUs (AMD EPYC).", "a search of paths of slip on the learned potential PET-MAD (6 atoms): 18 s on 16 vCPUs (AMD EPYC).", "r²SCAN single points of the perfect crystal, in the DFT code (12 atoms): 46 s on 8 vCPUs (Intel Xeon).", "r²SCAN relaxations and single points along a slip, in the DFT code, 2 runs (12 atoms): 64 to 561 s each on 16 vCPUs (Intel Xeon, Intel Xeon 6975P-C).", "HSE06 single points on r²SCAN's structures, in the DFT code (12 atoms): 170 s on 16 vCPUs (Intel Xeon).", "PBEsol search for the perfect crystal's volume, in the DFT code (2 atoms): 16 s on 8 vCPUs (Intel Xeon).", "PBEsol single points on r²SCAN's structures, in the DFT code (12 atoms): 45 s on 16 vCPUs (Intel Xeon).", "LDA search for the perfect crystal's volume, in the DFT code (2 atoms): 14 s on 8 vCPUs (Intel Xeon).", "LDA single points on r²SCAN's structures, in the DFT code (12 atoms): 44 s on 16 vCPUs (AMD EPYC 9755)."]}